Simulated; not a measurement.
{"material": "Fddd Sc₂S₃(001) on Ia-3 Y₂O₃(110)", "family": "junctions of semiconductors and insulators", "design": {"substrate": "Y2O3", "film": "Sc2S3", "fit": 1}, "method": "One abrupt interface between two stoichiometric slabs in vacuum, at 0 K, with the film strained to the substrate. Indices are on the axes of each space group's standard setting. Each crystal was relaxed beforehand in r²SCAN+rVV10 in VASP. The learned potential PET-MAD ranked its faces and endings, and with D3 chose the arrangement, and but for magnetic metals and some other magnets set the film's thinning and inner displacements and each slab's far face, which DFT holds as they are. r²SCAN+rVV10 in our DFT code (PAW, 480 eV, dipole correction) relaxed up to 6 Å on each side of the interface, and the same atoms of each slab alone, for up to three pairs of endings. The values are those of the pair with the highest work of separation less the cost of its two cuts, which is the potential's less what the bare slabs gain in DFT. Band edges are those of the unstrained bulk crystals in HSE06, plus any spin–orbit shift from r²SCAN in VASP, lined up by the atoms' potentials in each slab's middle, and followed to the interface along any field there.", "check_against_measurements": {"summary": "The valence offsets were compared with published measurements on 103 pairs, whatever face was measured, and the conduction offsets on 40, many of them derived from measured gaps. They were 0.91 and 0.93 eV off (root mean square). Half of the valence offsets were within 0.38 eV, but 19 missed by over 1 eV, and the worst by 3.9 eV. Sorted afterwards, those with a face that is said to be made neutral by a partly filled plane, or with a warning of a field, did no better than predicting no change, and those with a gap of over 6 eV were about 1.2 eV off. The work and the dipole are unchecked. About a fifth of the library was added after this comparison: most of its magnets, ordered alloys and semimetals, every crystal of over 24 atoms, and those with Pr, Nd or a noble gas.", "properties": {"valence offset": {"bar": "missed, with a mean error in a change of 0.92 eV, against a bar of 0.35 and 1.76 for predicting no change", "least_change_taken_as_resolved": "0.95 eV"}, "conduction offset": {"bar": "missed, with a mean error in a change of 0.70 eV, against a bar of 0.35 and 1.42 for predicting no change", "least_change_taken_as_resolved": "0.95 eV"}}}, "known_limit": "Our DFT code often warns that a k-mesh, which is shifted off Γ, lacks the crystal's symmetry. For 107 bulk crystals with that warning, the HSE06 gaps were within 0.1 eV of VASP's. Its effect on the slabs is untested.", "warnings": ["Only those faces of Y₂O₃ that have small cells were tried, so it may have one of lower energy.", "Nothing tests how far the two crystals would react in time, or whether this interface could be grown. Other faces, endings or oxygen contents can give very different values."], "substrate": {"formula": "Y2O3", "space_group": "Ia-3", "lattice_lengths_A": [10.585, 10.585, 10.585], "face": "(110)", "cells_in_the_ending": 1, "outer_planes_before_relaxing": "Y₃O₃, YO₃ at 0.4 Å, YO₃ at 1.9 Å, Y₃O₂ at 2.2 Å", "on_the_relaxed_bare_face": "each element's outermost atom lies at a depth of 0.0 Å for O and 0.1 Å for Y", "hse06_gap_eV": 5.68, "r2scan_rvv10_gap_without_spin_orbit_coupling_eV": 4.61, "spin_orbit_coupling_included": true, "bare_ionisation_energy_eV": 5.92, "bare_electron_affinity_eV": 0.24}, "film": {"formula": "Sc2S3", "space_group": "Fddd", "lattice_lengths_A": [7.385, 10.382, 22.053], "face": "(001)", "cells_in_the_ending": 1, "outer_planes_before_relaxing": "ScS₂, Sc₂S₂ at 1.8 Å", "on_the_relaxed_bare_face": "each element's outermost atom lies at a depth of 0.0 Å for S and 0.3 Å for Sc", "note": "The lattice lengths are the unstrained crystal's, and the bare levels the strained film's.", "hse06_gap_eV": 1.93, "r2scan_rvv10_gap_without_spin_orbit_coupling_eV": 1.31, "spin_orbit_coupling_included": false, "bare_ionisation_energy_eV": 6.07, "bare_electron_affinity_eV": 4.14}, "fit": "4 cells of Sc₂S₃(001) on 2 of Y₂O₃(110), with [010] along [001], in 158.5 Å² and 360 atoms; the film is strained by +1.9% and +1.4% in the plane and −0.5% along its normal", "values": {"valence_offset_eV": 1.69, "conduction_offset_eV": -2.06, "work_of_separation_J_per_m2": 1.24, "shortest_distance_across_A": 1.98, "interface_dipole_eV": 1.84, "alignment": "straddling (type I), with the lower conduction edge in Sc₂S₃ and the higher valence edge in Sc₂S₃"}, "standard_errors": {}, "definitions": {"valence_offset_eV": "The film's valence edge less the substrate's.", "conduction_offset_eV": "The film's conduction edge less the substrate's.", "work_of_separation_J_per_m2": "The energy to part the interface into two relaxed slabs, with the film still strained.", "shortest_distance_across_A": "The shortest distance between an atom of the substrate and one of the film.", "interface_dipole_eV": "How far joining raises the film's levels against the substrate's, from where a common vacuum level puts them."}, "search": ["the learned potential PET-MAD, with D3's dispersion, relaxed 32 placings of 2 pairs of endings, and has a work of separation of 1.33 J/m² for this one", "Y₂O₃ ends, before relaxing and in one cell of its face, in Y₃O₃, YO₃ at 0.4 Å, YO₃ at 1.9 Å, Y₃O₂ at 2.2 Å", "Sc₂S₃ ends, before relaxing and in one cell of its face, in ScS₂, Sc₂S₂ at 1.8 Å"], "other_endings": ["in the same DFT with Y₂O₃ ending in YO₃, Y₃O₂ at 0.4 Å, O at 0.6 Å, Y₃O₃ at 2.1 Å, which ranks 0.12 J/m² behind: valence offset +1.32 eV, conduction offset −2.43 eV, dipole +1.29 eV and work of separation 1.12 J/m², with a bare ionisation energy of 6.10 eV for Y₂O₃ and Sc–O nearest across (its joined cell's furthest atom, of O, moved 0.77 Å)"], "bonding": "shortest distance across 1.98 Å (Sc–O, the film's atom first); contacts within 1.17 times their covalent radii and 0.7 Å of both atoms' shortest: Sc–O 3.8 per nm² at 1.98–2.14 Å, S–Y 8.8 per nm² at 2.78–3.44 Å", "structure": {"cell_A": [[6.111, 8.643, 0.0], [-12.223, 8.643, 0.0], [0.0, 0.0, 53.76]], "symbols": "O Y O O Y Y O O Y O Y O O O Y Y O O O Y O Y O O Y Y O O Y O Y O O O Y Y O O O Y O Y O O Y Y O O Y O Y O O O Y Y O O O Y O Y O O Y Y O O Y O Y O O O Y Y O O O Y O Y O O Y Y O O Y O Y O O O Y Y O O O Y O Y O O Y Y O O Y O Y O O O Y Y O O O Y O Y O O Y Y O O Y O Y O O O Y Y O O O Y O Y O O Y Y O O Y O Y O O O Y Y O O O Y O Y O O Y Y O O Y O Y O O O Y Y O O O Y O Y O O Y Y O O Y O Y O O O Y Y O O O Y Sc S S Sc S S Sc S S Sc Sc S S Sc S S Sc S S Sc Sc S S Sc S S Sc S S Sc Sc S S Sc S S Sc S S Sc Sc S S Sc S S Sc S S Sc Sc S S Sc S S Sc S S Sc Sc S S Sc S S Sc S S Sc Sc S S Sc S S Sc S S Sc Sc S S Sc S S Sc S S Sc Sc S S Sc S S Sc S S Sc Sc S S Sc S S Sc S S Sc Sc S S Sc S S Sc S S Sc Sc S S Sc S S Sc S S Sc Sc S S Sc S S Sc S S Sc Sc S S Sc S S Sc S S Sc Sc S S Sc S S Sc S S Sc", "substrate_atoms": 200, "positions_from_the_learned_potential_A": [[0.86, 4.26, 7.27], [-7.91, 8.86, 7.46], [-8.39, 10.98, 7.33], [-5.57, 14.57, 7.49], [1.54, 2.23, 7.64], [4.61, 6.53, 7.67], [2.45, 6.98, 7.53], [-3.71, 10.61, 7.84], [-1.24, 4.17, 7.81], [-9.96, 8.66, 7.88], [1.72, 5.35, 8.98], [5.25, 7.83, 9.22], [-6.97, 9.46, 9.28], [-8.18, 13.87, 9.26], [-7.81, 11.64, 9.37], [-1.72, 7.27, 9.29], [-5.62, 12.03, 9.51], [2.09, 3.11, 9.56], [-0.47, 5.4, 9.51], [-4.75, 9.9, 9.62], [-0.73, 8.54, 10.93], [4.38, 6.63, 11.05], [2.06, 6.44, 11.0], [-0.46, 2.31, 11.19], [-1.51, 4.33, 11.27], [-7.64, 8.64, 11.28], [-5.64, 14.98, 11.33], [-8.17, 10.86, 11.5], [-10.49, 10.67, 11.5], [-5.37, 8.72, 11.59], [-1.33, 7.42, 12.89], [-5.64, 11.88, 12.97], [-8.17, 14.23, 12.98], [-0.47, 5.26, 13.05], [1.73, 5.68, 13.13], [-4.38, 10.0, 13.13], [2.06, 3.47, 13.21], [0.86, 7.84, 13.29], [-11.36, 9.45, 13.29], [-7.84, 12.02, 13.37], [3.92, 8.64, 14.68], [-4.78, 13.1, 14.76], [-2.33, 6.71, 14.76], [-8.44, 10.48, 14.92], [-7.64, 15.12, 15.0], [1.53, 2.16, 15.0], [-0.73, 2.48, 15.08], [2.33, 6.25, 15.24], [1.73, 8.5, 15.25], [-6.97, 12.97, 15.32], [-4.38, 9.58, 16.63], [2.19, 3.52, 16.71], [-0.86, 5.12, 16.72], [-11.23, 9.5, 16.79], [-1.73, 7.28, 16.87], [-7.84, 11.6, 16.87], [0.47, 7.7, 16.96], [5.12, 7.38, 17.03], [-6.58, 9.72, 17.04], [1.33, 5.54, 17.12], [-6.84, 12.87, 18.42], [1.33, 2.3, 18.5], [-4.05, 10.76, 18.51], [2.58, 6.62, 18.66], [-7.64, 8.64, 18.74], [-1.53, 4.32, 18.74], [-8.69, 10.66, 18.83], [-2.06, 6.52, 18.98], [-7.44, 14.98, 18.99], [0.73, 4.41, 19.06], [-7.48, 11.75, 20.38], [0.46, 7.59, 20.5], [-11.2, 9.89, 20.47], [-6.59, 9.57, 20.52], [-4.41, 10.0, 20.6], [1.74, 5.68, 20.6], [5.14, 7.8, 20.63], [-5.28, 12.16, 20.77], [-8.33, 13.78, 20.71], [-1.76, 7.72, 20.85], [1.02, 4.27, 22.18], [-7.81, 8.76, 22.27], [-8.44, 10.97, 22.25], [-5.37, 14.87, 22.44], [-10.67, 10.78, 22.5], [4.56, 6.49, 22.47], [2.32, 6.85, 22.6], [-3.81, 10.52, 22.74], [-1.31, 4.22, 22.67], [-10.02, 8.62, 22.9], [1.8, 5.25, 24.04], [5.19, 7.97, 23.96], [-6.76, 9.53, 23.99], [-8.2, 13.53, 23.77], [-7.76, 11.56, 24.33], [-1.67, 7.24, 24.32], [-5.49, 12.1, 24.44], [-10.14, 11.51, 24.64], [-0.4, 5.5, 24.23], [-4.79, 9.86, 24.56], [-2.2, 12.9, 7.27], [1.26, 8.86, 7.46], [0.77, 10.98, 7.33], [-2.52, 5.92, 7.49], [-1.51, 10.87, 7.64], [-4.56, 6.53, 7.67], [-6.72, 6.98, 7.53], [-0.66, 1.96, 7.84], [-4.3, 12.81, 7.81], [-0.79, 8.66, 7.88], [-7.44, 5.35, 8.98], [-3.91, 7.83, 9.22], [2.2, 9.46, 9.28], [-5.13, 5.23, 9.26], [1.35, 11.64, 9.37], [-4.77, 15.91, 9.29], [-2.56, 3.38, 9.51], [-0.97, 11.75, 9.56], [-3.52, 14.04, 9.51], [-1.69, 1.26, 9.62], [-9.9, 8.54, 10.93], [-4.79, 6.63, 11.05], [-7.11, 6.44, 11.0], [-3.52, 10.95, 11.19], [-4.57, 12.97, 11.27], [1.52, 8.64, 11.28], [-2.58, 6.34, 11.33], [1.0, 10.86, 11.5], [-1.32, 10.67, 11.5], [3.8, 8.72, 11.59], [-4.38, 16.06, 12.89], [-2.58, 3.24, 12.97], [-5.12, 5.59, 12.98], [-3.53, 13.9, 13.05], [-7.44, 5.68, 13.13], [-1.33, 1.36, 13.13], [-0.99, 12.11, 13.21], [-8.31, 7.84, 13.29], [-2.19, 9.45, 13.29], [1.33, 12.02, 13.37], [-5.25, 8.64, 14.68], [-1.73, 4.46, 14.76], [-5.38, 15.36, 14.76], [0.73, 10.48, 14.92], [-4.58, 6.48, 15.0], [-1.53, 10.8, 15.0], [-3.78, 11.13, 15.08], [-6.84, 6.25, 15.24], [-7.44, 8.5, 15.25], [-3.92, 4.33, 15.32], [-1.33, 0.94, 16.63], [-0.86, 12.16, 16.71], [-3.92, 13.77, 16.72], [-2.06, 9.5, 16.79], [-4.78, 15.92, 16.87], [1.33, 11.6, 16.87], [-8.69, 7.7, 16.96], [-4.05, 7.38, 17.03], [2.58, 9.72, 17.04], [-7.84, 5.54, 17.12], [-3.78, 4.23, 18.42], [-1.73, 10.94, 18.5], [-0.99, 2.12, 18.51], [-6.58, 6.62, 18.66], [1.53, 8.64, 18.74], [-4.58, 12.96, 18.74], [0.47, 10.66, 18.83], [-5.12, 15.17, 18.98], [-4.38, 6.34, 18.99], [-2.33, 13.05, 19.06], [-4.36, 3.09, 20.42], [-8.69, 7.54, 20.46], [-2.08, 9.89, 20.46], [2.58, 9.57, 20.59], [-1.32, 1.36, 20.61], [-7.45, 5.67, 20.63], [-4.08, 7.79, 20.71], [-2.15, 3.53, 20.71], [-5.25, 5.12, 20.82], [-4.78, 16.34, 20.84], [-2.28, 13.01, 22.21], [1.28, 8.77, 22.3], [0.69, 10.98, 22.24], [-2.39, 6.23, 22.44], [-1.56, 10.82, 22.52], [-4.64, 6.49, 22.52], [-6.89, 6.74, 22.63], [-0.65, 1.94, 22.72], [-4.44, 12.87, 22.69], [-0.91, 8.64, 22.9], [-1.46, 13.86, 24.19], [-4.0, 7.66, 24.45], [1.97, 9.36, 24.56], [-5.11, 5.3, 24.35], [1.23, 11.74, 24.32], [-4.94, 16.08, 24.32], [-2.85, 3.12, 23.66], [-0.99, 11.79, 24.33], [-3.73, 14.01, 24.6], [4.25, 9.9, 24.4], [1.51, 5.99, 46.23], [2.9, 8.0, 46.49], [0.11, 3.99, 46.49], [4.57, 7.08, 44.78], [3.01, 4.91, 44.64], [0.01, 7.08, 44.64], [1.51, 9.23, 44.73], [-0.02, 3.94, 42.92], [3.03, 8.06, 42.92], [1.51, 6.0, 42.8], [4.56, 7.08, 41.05], [-0.01, 6.98, 40.98], [3.02, 5.01, 40.99], [-7.66, 12.48, 39.28], [3.1, 8.11, 39.22], [-0.09, 3.88, 39.22], [1.5, 6.0, 39.15], [3.13, 4.93, 37.45], [-0.12, 7.06, 37.45], [4.56, 7.08, 37.38], [-7.66, 12.48, 35.56], [-0.11, 3.82, 35.5], [3.13, 8.17, 35.5], [1.51, 2.76, 33.79], [-0.09, 7.12, 33.73], [3.1, 4.87, 33.73], [-1.55, 4.91, 33.67], [3.02, 8.25, 31.96], [-0.01, 3.74, 31.96], [-7.66, 12.48, 31.9], [1.49, 2.75, 30.13], [3.0, 4.85, 30.12], [-0.04, 7.18, 30.06], [1.48, 5.98, 28.39], [0.01, 3.84, 28.28], [3.03, 8.15, 28.28], [-1.56, 8.2, 28.22], [0.07, 7.19, 26.57], [2.96, 4.95, 26.66], [1.58, 9.15, 26.53], [-4.6, 10.32, 46.23], [-3.21, 12.32, 46.49], [-6.0, 8.31, 46.49], [-1.55, 11.4, 44.78], [-3.1, 9.23, 44.64], [-6.11, 11.4, 44.64], [-4.6, 13.55, 44.73], [-6.13, 8.26, 42.92], [-3.08, 12.38, 42.92], [-4.61, 10.32, 42.8], [-1.55, 11.4, 41.05], [-6.12, 11.31, 40.98], [-3.09, 9.33, 40.99], [-1.55, 8.15, 39.28], [-3.02, 12.43, 39.22], [-6.2, 8.2, 39.22], [-4.61, 10.32, 39.15], [-2.98, 9.25, 37.45], [-6.23, 11.38, 37.45], [-1.55, 11.4, 37.38], [-1.55, 8.16, 35.56], [-6.23, 8.14, 35.5], [-2.98, 12.49, 35.5], [-4.61, 7.08, 33.79], [-6.2, 11.44, 33.73], [-3.01, 9.19, 33.73], [-7.66, 9.24, 33.67], [-3.09, 12.57, 31.96], [-6.12, 8.07, 31.96], [-1.55, 8.16, 31.9], [-4.61, 7.04, 29.98], [-3.09, 9.1, 30.06], [-6.11, 11.52, 30.1], [-4.55, 10.26, 28.35], [-5.92, 7.99, 28.0], [-3.23, 12.51, 28.14], [-7.67, 12.53, 28.33], [-6.3, 11.1, 26.81], [-2.9, 9.45, 26.55], [-4.72, 13.11, 26.12], [-10.71, 8.15, 46.23], [-9.32, 10.16, 46.49], [-6.0, 14.79, 46.49], [-7.66, 9.24, 44.78], [-9.21, 7.07, 44.64], [0.01, 0.59, 44.64], [1.51, 2.75, 44.73], [-6.13, 14.74, 42.92], [-9.19, 10.22, 42.92], [-10.72, 8.16, 42.8], [-7.66, 9.24, 41.05], [-0.01, 0.5, 40.98], [-9.21, 7.17, 40.99], [-7.66, 5.99, 39.28], [-9.13, 10.27, 39.22], [-6.2, 14.68, 39.22], [-10.72, 8.16, 39.15], [-9.09, 7.09, 37.45], [-0.12, 0.58, 37.45], [-7.66, 9.24, 37.38], [-7.66, 6.0, 35.56], [-6.23, 14.62, 35.5], [-9.09, 10.33, 35.5], [-4.61, 13.56, 33.79], [-0.09, 0.64, 33.73], [-9.13, 7.03, 33.73], [4.56, 7.07, 33.67], [-9.2, 10.41, 31.96], [-6.12, 14.55, 31.96], [-7.66, 6.0, 31.9], [-4.62, 13.56, 30.0], [-9.26, 7.0, 30.05], [-0.01, 0.67, 30.04], [-10.67, 8.14, 28.24], [-6.01, 14.55, 27.93], [-9.27, 10.38, 28.31], [-1.54, 1.7, 28.31], [0.04, 0.76, 26.45], [-9.09, 7.38, 26.49], [1.57, 2.8, 26.55], [-4.6, 3.83, 46.23], [-3.21, 5.84, 46.49], [0.11, 10.47, 46.49], [-1.55, 4.91, 44.78], [-3.1, 2.75, 44.64], [-6.11, 4.91, 44.64], [-4.6, 7.07, 44.73], [-0.02, 10.42, 42.92], [-3.08, 5.9, 42.92], [-4.61, 3.83, 42.8], [-1.55, 4.92, 41.05], [-6.12, 4.82, 40.98], [-3.09, 2.85, 40.99], [-1.55, 1.67, 39.28], [-3.02, 5.95, 39.22], [-0.09, 10.36, 39.22], [-4.61, 3.84, 39.15], [-2.98, 2.77, 37.45], [-6.23, 4.9, 37.45], [-1.55, 4.91, 37.38], [-1.55, 1.68, 35.56], [-0.11, 10.3, 35.5], [-2.98, 6.01, 35.5], [1.51, 9.24, 33.79], [-6.2, 4.96, 33.73], [-3.01, 2.71, 33.73], [-1.55, 11.4, 33.67], [-3.09, 6.09, 31.96], [-0.01, 10.23, 31.96], [-1.55, 1.68, 31.9], [1.51, 9.23, 30.12], [-3.08, 2.67, 30.1], [-6.15, 5.05, 30.07], [-4.65, 3.81, 28.41], [0.09, 10.27, 28.27], [-3.17, 5.97, 28.0], [-7.72, 6.13, 28.23], [-6.33, 4.73, 26.77], [-3.13, 2.71, 26.63], [-4.72, 6.55, 26.02]], "relaxed_positions_A": [[0.86, 4.26, 7.27], [-7.91, 8.86, 7.46], [-8.39, 10.98, 7.33], [-5.57, 14.57, 7.49], [1.54, 2.23, 7.64], [4.61, 6.53, 7.67], [2.45, 6.98, 7.53], [-3.71, 10.61, 7.84], [-1.24, 4.17, 7.81], [-9.96, 8.66, 7.88], [1.72, 5.35, 8.98], [5.25, 7.83, 9.22], [-6.97, 9.46, 9.28], [-8.18, 13.87, 9.26], [-7.81, 11.64, 9.37], [-1.72, 7.27, 9.29], [-5.62, 12.03, 9.51], [2.09, 3.11, 9.56], [-0.47, 5.4, 9.51], [-4.75, 9.9, 9.62], [-0.73, 8.54, 10.93], [4.38, 6.63, 11.05], [2.06, 6.44, 11.0], [-0.46, 2.31, 11.19], [-1.51, 4.33, 11.27], [-7.64, 8.64, 11.28], [-5.64, 14.98, 11.33], [-8.17, 10.86, 11.5], [-10.49, 10.67, 11.5], [-5.37, 8.72, 11.59], [-1.33, 7.42, 12.89], [-5.64, 11.88, 12.97], [-8.17, 14.23, 12.98], [-0.47, 5.26, 13.05], [1.73, 5.68, 13.13], [-4.38, 10.0, 13.13], [2.06, 3.47, 13.21], [0.86, 7.84, 13.29], [-11.36, 9.45, 13.29], [-7.84, 12.02, 13.37], [3.92, 8.64, 14.68], [-4.78, 13.1, 14.76], [-2.33, 6.71, 14.76], [-8.44, 10.48, 14.92], [-7.64, 15.12, 15.0], [1.53, 2.16, 15.0], [-0.73, 2.48, 15.08], [2.33, 6.25, 15.24], [1.73, 8.5, 15.25], [-6.97, 12.97, 15.32], [-4.38, 9.58, 16.63], [2.19, 3.52, 16.71], [-0.86, 5.12, 16.72], [-11.23, 9.5, 16.79], [-1.73, 7.28, 16.87], [-7.84, 11.6, 16.87], [0.47, 7.7, 16.96], [5.12, 7.38, 17.03], [-6.58, 9.72, 17.04], [1.33, 5.54, 17.12], [-6.84, 12.87, 18.42], [1.33, 2.3, 18.5], [-4.05, 10.76, 18.51], [2.58, 6.62, 18.66], [-7.64, 8.64, 18.74], [-1.53, 4.32, 18.74], [-8.69, 10.66, 18.83], [-2.06, 6.52, 18.98], [-7.44, 14.98, 18.99], [0.73, 4.41, 19.06], [-7.47, 11.75, 20.38], [0.46, 7.59, 20.5], [-11.2, 9.9, 20.47], [-6.59, 9.57, 20.51], [-4.41, 10.0, 20.6], [1.74, 5.69, 20.6], [5.14, 7.8, 20.63], [-5.28, 12.16, 20.76], [-8.33, 13.78, 20.7], [-1.76, 7.72, 20.85], [1.02, 4.27, 22.17], [-7.81, 8.76, 22.25], [-8.44, 10.97, 22.25], [-5.37, 14.87, 22.45], [-10.66, 10.78, 22.49], [4.56, 6.49, 22.46], [2.32, 6.85, 22.59], [-3.81, 10.53, 22.74], [-1.31, 4.22, 22.66], [-10.02, 8.62, 22.89], [1.8, 5.25, 24.04], [5.19, 7.98, 23.94], [-6.75, 9.53, 23.97], [-8.21, 13.52, 23.75], [-7.76, 11.55, 24.33], [-1.67, 7.23, 24.32], [-5.49, 12.1, 24.44], [-10.15, 11.52, 24.64], [-0.4, 5.5, 24.22], [-4.79, 9.86, 24.56], [-2.2, 12.9, 7.27], [1.26, 8.86, 7.46], [0.77, 10.98, 7.33], [-2.52, 5.92, 7.49], [-1.51, 10.87, 7.64], [-4.56, 6.53, 7.67], [-6.72, 6.98, 7.53], [-0.66, 1.96, 7.84], [-4.3, 12.81, 7.81], [-0.79, 8.66, 7.88], [-7.44, 5.35, 8.98], [-3.91, 7.83, 9.22], [2.2, 9.46, 9.28], [-5.13, 5.23, 9.26], [1.35, 11.64, 9.37], [-4.77, 15.91, 9.29], [-2.56, 3.38, 9.51], [-0.97, 11.75, 9.56], [-3.52, 14.04, 9.51], [-1.69, 1.26, 9.62], [-9.9, 8.54, 10.93], [-4.79, 6.63, 11.05], [-7.11, 6.44, 11.0], [-3.52, 10.95, 11.19], [-4.57, 12.97, 11.27], [1.52, 8.64, 11.28], [-2.58, 6.34, 11.33], [1.0, 10.86, 11.5], [-1.32, 10.67, 11.5], [3.8, 8.72, 11.59], [-4.38, 16.06, 12.89], [-2.58, 3.24, 12.97], [-5.12, 5.59, 12.98], [-3.53, 13.9, 13.05], [-7.44, 5.68, 13.13], [-1.33, 1.36, 13.13], [-0.99, 12.11, 13.21], [-8.31, 7.84, 13.29], [-2.19, 9.45, 13.29], [1.33, 12.02, 13.37], [-5.25, 8.64, 14.68], [-1.73, 4.46, 14.76], [-5.38, 15.36, 14.76], [0.73, 10.48, 14.92], [-4.58, 6.48, 15.0], [-1.53, 10.8, 15.0], [-3.78, 11.13, 15.08], [-6.84, 6.25, 15.24], [-7.44, 8.5, 15.25], [-3.92, 4.33, 15.32], [-1.33, 0.94, 16.63], [-0.86, 12.16, 16.71], [-3.92, 13.77, 16.72], [-2.06, 9.5, 16.79], [-4.78, 15.92, 16.87], [1.33, 11.6, 16.87], [-8.69, 7.7, 16.96], [-4.05, 7.38, 17.03], [2.58, 9.72, 17.04], [-7.84, 5.54, 17.12], [-3.78, 4.23, 18.42], [-1.73, 10.94, 18.5], [-0.99, 2.12, 18.51], [-6.58, 6.62, 18.66], [1.53, 8.64, 18.74], [-4.58, 12.96, 18.74], [0.47, 10.66, 18.83], [-5.12, 15.17, 18.98], [-4.38, 6.34, 18.99], [-2.33, 13.05, 19.06], [-4.35, 3.09, 20.42], [-8.7, 7.55, 20.45], [-2.08, 9.89, 20.45], [2.59, 9.57, 20.59], [-1.31, 1.36, 20.61], [-7.45, 5.68, 20.63], [-4.08, 7.79, 20.71], [-2.15, 3.53, 20.7], [-5.25, 5.12, 20.82], [-4.78, 16.34, 20.84], [-2.28, 13.01, 22.2], [1.28, 8.78, 22.3], [0.68, 10.98, 22.24], [-2.4, 6.24, 22.44], [-1.56, 10.82, 22.5], [-4.64, 6.49, 22.52], [-6.89, 6.74, 22.62], [-0.65, 1.95, 22.71], [-4.44, 12.86, 22.69], [-0.91, 8.64, 22.89], [-1.46, 13.86, 24.18], [-4.01, 7.66, 24.45], [1.96, 9.36, 24.56], [-5.12, 5.3, 24.35], [1.23, 11.73, 24.31], [-4.94, 16.07, 24.31], [-2.84, 3.12, 23.64], [-0.99, 11.79, 24.32], [-3.72, 14.01, 24.6], [4.25, 9.9, 24.4], [1.51, 5.99, 46.23], [2.9, 8.0, 46.49], [0.11, 3.99, 46.48], [4.56, 7.07, 44.78], [3.01, 4.91, 44.64], [0.0, 7.08, 44.64], [1.51, 9.23, 44.73], [-0.02, 3.94, 42.92], [3.03, 8.06, 42.92], [1.5, 5.99, 42.8], [4.56, 7.08, 41.05], [-0.01, 6.98, 40.98], [3.02, 5.01, 40.99], [-7.66, 12.48, 39.28], [3.1, 8.11, 39.21], [-0.09, 3.88, 39.22], [1.5, 6.0, 39.15], [3.13, 4.93, 37.45], [-0.12, 7.06, 37.45], [4.56, 7.08, 37.38], [-7.66, 12.48, 35.56], [-0.11, 3.82, 35.5], [3.13, 8.17, 35.5], [1.5, 2.76, 33.79], [-0.09, 7.12, 33.73], [3.1, 4.87, 33.73], [-1.55, 4.91, 33.67], [3.02, 8.25, 31.96], [-0.01, 3.74, 31.96], [-7.66, 12.48, 31.9], [1.49, 2.75, 30.14], [3.0, 4.85, 30.12], [-0.04, 7.18, 30.06], [1.48, 5.98, 28.39], [0.01, 3.84, 28.27], [3.04, 8.16, 28.28], [-1.55, 8.2, 28.21], [0.08, 7.18, 26.57], [2.97, 4.95, 26.66], [1.59, 9.15, 26.53], [-4.6, 10.31, 46.23], [-3.21, 12.32, 46.49], [-6.0, 8.31, 46.48], [-1.55, 11.4, 44.78], [-3.1, 9.23, 44.64], [-6.11, 11.4, 44.64], [-4.6, 13.55, 44.73], [-6.13, 8.26, 42.92], [-3.08, 12.38, 42.92], [-4.61, 10.32, 42.8], [-1.55, 11.4, 41.05], [-6.12, 11.31, 40.98], [-3.09, 9.33, 40.99], [-1.55, 8.15, 39.28], [-3.02, 12.43, 39.21], [-6.2, 8.2, 39.22], [-4.61, 10.32, 39.15], [-2.98, 9.25, 37.45], [-6.23, 11.38, 37.45], [-1.55, 11.4, 37.38], [-1.55, 8.16, 35.56], [-6.23, 8.14, 35.5], [-2.98, 12.49, 35.5], [-4.61, 7.08, 33.79], [-6.2, 11.44, 33.73], [-3.02, 9.19, 33.73], [-7.66, 9.24, 33.67], [-3.09, 12.57, 31.96], [-6.12, 8.07, 31.96], [-1.55, 8.16, 31.9], [-4.61, 7.04, 29.99], [-3.09, 9.1, 30.06], [-6.11, 11.51, 30.11], [-4.54, 10.27, 28.35], [-5.91, 7.99, 28.0], [-3.23, 12.51, 28.14], [-7.67, 12.52, 28.33], [-6.29, 11.1, 26.81], [-2.91, 9.43, 26.56], [-4.71, 13.11, 26.12], [-10.71, 8.15, 46.23], [-9.32, 10.16, 46.49], [-6.0, 14.79, 46.48], [-7.66, 9.24, 44.78], [-9.21, 7.07, 44.64], [0.0, 0.59, 44.64], [1.51, 2.75, 44.73], [-6.13, 14.74, 42.92], [-9.19, 10.22, 42.92], [-10.72, 8.16, 42.8], [-7.66, 9.24, 41.05], [-0.01, 0.5, 40.98], [-9.21, 7.17, 40.99], [-7.66, 5.99, 39.28], [-9.13, 10.27, 39.21], [-6.2, 14.68, 39.22], [-10.72, 8.16, 39.15], [-9.1, 7.09, 37.45], [-0.12, 0.58, 37.45], [-7.66, 9.24, 37.38], [-7.66, 6.0, 35.56], [-6.23, 14.62, 35.5], [-9.1, 10.33, 35.5], [-4.61, 13.56, 33.79], [-0.09, 0.64, 33.73], [-9.13, 7.03, 33.73], [4.56, 7.07, 33.67], [-9.21, 10.41, 31.96], [-6.12, 14.55, 31.96], [-7.66, 6.0, 31.9], [-4.62, 13.56, 30.01], [-9.26, 7.01, 30.05], [-0.02, 0.67, 30.04], [-10.67, 8.15, 28.23], [-6.0, 14.54, 27.93], [-9.26, 10.38, 28.31], [-1.54, 1.71, 28.31], [0.05, 0.76, 26.46], [-9.1, 7.39, 26.5], [1.57, 2.8, 26.55], [-4.6, 3.83, 46.23], [-3.21, 5.84, 46.49], [0.11, 10.47, 46.48], [-1.55, 4.91, 44.78], [-3.1, 2.75, 44.64], [-6.11, 4.91, 44.64], [-4.6, 7.07, 44.73], [-0.02, 10.42, 42.92], [-3.08, 5.89, 42.92], [-4.61, 3.83, 42.8], [-1.55, 4.92, 41.05], [-6.12, 4.82, 40.98], [-3.09, 2.85, 40.99], [-1.55, 1.67, 39.28], [-3.02, 5.95, 39.21], [-0.09, 10.36, 39.22], [-4.61, 3.84, 39.15], [-2.98, 2.77, 37.45], [-6.23, 4.9, 37.45], [-1.55, 4.91, 37.38], [-1.55, 1.67, 35.56], [-0.11, 10.3, 35.5], [-2.98, 6.01, 35.5], [1.5, 9.24, 33.79], [-6.2, 4.96, 33.73], [-3.02, 2.71, 33.73], [-1.55, 11.4, 33.67], [-3.09, 6.09, 31.96], [-0.01, 10.23, 31.96], [-1.55, 1.68, 31.9], [1.51, 9.22, 30.13], [-3.08, 2.67, 30.1], [-6.16, 5.05, 30.08], [-4.66, 3.81, 28.4], [0.08, 10.27, 28.27], [-3.17, 5.97, 28.0], [-7.71, 6.14, 28.22], [-6.33, 4.73, 26.77], [-3.14, 2.71, 26.64], [-4.72, 6.56, 26.02]], "largest_force_eV_per_A": 0.013}, "run_times": ["structure search with the learned potential PET-MAD and D3 (360 atoms): 831 s on 16 vCPUs (Intel Xeon).", "r²SCAN+rVV10 potentials and edges of a bulk crystal in our DFT code, 2 runs (20 to 40 atoms): 6 to 9 s each on 16 vCPUs (AMD EPYC).", "HSE06 band edges of a bulk crystal in our DFT code, 2 runs (20 to 40 atoms): 10 to 12 s each on 60 vCPUs (AMD EPYC).", "r²SCAN+rVV10 relaxation of a slab in our DFT code, 2 runs (360 atoms): 478 to 605 s each on 60 vCPUs (Intel Xeon).", "r²SCAN+rVV10 single point of a slab in our DFT code, 2 runs (360 atoms): 241 to 243 s each on 60 vCPUs (Intel Xeon).", "r²SCAN+rVV10 relaxation of a slab in our DFT code, 3 runs (160 to 200 atoms): 205 to 266 s each on 16 vCPUs (AMD EPYC).", "r²SCAN+rVV10 single point of a slab in our DFT code, 3 runs (160 to 200 atoms): 94 to 222 s each on 16 vCPUs (AMD EPYC, Intel Xeon)."]}